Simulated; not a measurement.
{"series": "Pairs of an interstitial H with a defect between the sites in monoclinic HfO2, at the charge +1", "what_changes": "the partner", "about": "These values are gathered from the members' own records, and the series may have further members that aren't given here. A pair of members is compared in the methods that have both. The methods disagree on it if two put it in opposite orders, each by more than any stated margin, and it's otherwise too close to tell if one is within that margin. Signs are counted likewise. A percentage is null where the mean size is within the margin. Agreement between methods doesn't show that they're right.", "quantities": [{"quantity": "the relaxation volume with the Fermi level tied to the conduction band's edge, in Å³", "methods_and_checks": ["Plane-wave PAW DFT, from supercells' stresses, with each method on its own lattice. Against measurements, and as a share of their mean size, HSE06 missed the volumes of 12 dopants in Si, Ge, GaAs and diamond by 20% on average, the pressure shifts of 16 levels in Si, Ge, GaAs and InP by 19%, and the traceless dipoles of 6 defects in Si and diamond by 26%, with every clear sign right. Most of those levels' shifts are largely the band's own. No other host was checked, and so no oxide or nitride."], "members": [{"member": "an interstitial F", "HSE06": 1.9, "DD-r²SCAN": 2.6, "r²SCAN": 2.3}, {"member": "an interstitial O", "HSE06": 3.6, "DD-r²SCAN": 3.8, "r²SCAN": 3.8}], "agreement": {"margin": 0.7, "all methods": {"on_each_member's_sign": {"agree": 2, "disagree": 0}, "on_each_pair's_order": {"agree": 1, "disagree": 0}}, "DD-r²SCAN against HSE06": {"on_each_member's_sign": {"agree": 2, "disagree": 0}, "on_each_pair's_order": {"agree": 1, "disagree": 0}, "mean_difference": 0.45, "mean_absolute_difference_as_percent_of_the_mean_size": 16.4, "mean_absolute_difference_in_changes_between_members_as_percent_of_their_mean_size": 29.4}, "r²SCAN against HSE06": {"on_each_member's_sign": {"agree": 2, "disagree": 0}, "on_each_pair's_order": {"agree": 1, "disagree": 0}, "mean_difference": 0.3, "mean_absolute_difference_as_percent_of_the_mean_size": 10.9, "mean_absolute_difference_in_changes_between_members_as_percent_of_their_mean_size": 11.8}}}]}